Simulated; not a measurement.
{"material": "amorphous Ge₂₁As₉Te₄₇.₆Se₂₂.₄", "family": "chalcogenide glasses", "design": {"Ge": 21, "As": 9, "Sb": 0, "Si": 0, "Ga": 0, "chalcogens": {"Te": 68, "Se": 32}}, "nominal_atomic_percent": {"Ge": 21, "As": 9, "Te": 47.6, "Se": 22.4}, "method": "One small cell of this glass, which a learned potential quenched from the melt. r²SCAN-D3 in the DFT code relaxed the atoms without spin, in a cell whose volume the potential had set, and HSE06 was run on the result. A gap lies between a cell's highest filled and lowest empty levels at Γ. The gap without tail states leaves about four orbitals per hundred atoms out of each band. The formation energy is from the elements' crystals, with no correction. The quench is many orders of magnitude faster than any real melt's, and the glass has no hydrogen or pores, so a deposited film may be denser or lighter. This composition may crystallise or unmix when it is really melted. In tests r²SCAN-D3 lowered the potential's resting cells by 20 to 75 meV/atom, so the potential's structures are approximate.", "check_against_measurements": "None of these values has been checked against measurements.", "atoms_in_the_cell": {"As": 6, "Ge": 17, "Se": 18, "Te": 38}, "shows_crystalline_order": false, "formation_energy_ev_per_atom": -0.004, "r2scan_gap_ev": 0.557, "r2scan_gap_without_tail_states_ev": 1.133, "hse06_gap_ev": 0.819, "hse06_gap_without_tail_states_ev": 1.521, "relaxation": {"converged": true, "steps": 17, "energy_change_ev": -3.548, "largest_force_left_ev_per_angstrom": 0.057}, "structure_from_the_learned_potential": {"cubic_cell_side_angstrom": 13.895, "positions_angstrom": {"As": [[5.01, 11.611, 12.944], [4.228, 12.424, 1.292], [3.353, 9.585, 9.033], [5.502, 12.356, 4.862], [1.691, 3.663, 0.176], [6.359, 1.905, 1.217]], "Ge": [[12.482, 3.774, 6.985], [3.378, 9.307, 4.922], [4.268, 7.561, 7.973], [8.8, 0.136, 5.677], [8.428, 7.631, 9.075], [1.013, 1.446, 4.6], [13.874, 5.452, 0.622], [7.513, 7.003, 12.407], [12.64, 8.383, 3.666], [1.129, 13.663, 0.876], [10.957, 6.524, 6.692], [13.467, 4.456, 3.747], [10.991, 11.468, 4.21], [6.414, 4.804, 8.471], [9.58, 9.519, 12.194], [11.139, 12.688, 11.352], [13.236, 1.712, 12.137]], "Se": [[13.272, 13.625, 10.799], [1.796, 3.337, 3.431], [13.646, 3.009, 8.862], [4.452, 9.301, 13.29], [7.602, 9.144, 10.788], [4.469, 5.752, 9.51], [10.225, 4.353, 7.35], [9.891, 13.502, 3.592], [10.664, 8.134, 8.444], [13.149, 1.241, 0.602], [1.299, 3.061, 11.775], [9.891, 7.352, 13.052], [7.385, 12.211, 6.347], [11.475, 10.335, 11.031], [3.336, 0.646, 0.531], [8.256, 5.389, 9.951], [13.311, 5.978, 6.458], [12.047, 4.443, 1.699]], "Te": [[2.026, 3.411, 7.688], [10.547, 13.082, 13.876], [6.309, 2.22, 8.274], [6.709, 8.306, 7.103], [4.786, 4.798, 2.481], [9.117, 13.485, 9.869], [13.47, 9.259, 6.066], [4.567, 13.138, 9.54], [2.797, 12.059, 11.574], [6.446, 8.406, 0.718], [6.899, 5.664, 6.053], [11.29, 3.144, 11.179], [3.148, 11.08, 6.86], [13.149, 6.988, 12.569], [3.642, 5.436, 0.013], [5.67, 9.936, 3.838], [8.517, 2.8, 2.617], [0.789, 11.355, 13.584], [12.352, 2.018, 5.029], [0.957, 8.605, 9.296], [7.564, 1.667, 12.772], [1.092, 13.03, 3.412], [0.861, 6.962, 2.698], [10.21, 7.199, 4.167], [12.171, 10.44, 2.109], [4.744, 1.756, 10.566], [1.801, 7.176, 11.534], [10.499, 0.506, 7.666], [9.739, 3.244, 13.476], [8.547, 11.158, 0.042], [7.407, 5.485, 2.04], [3.02, 6.889, 5.804], [9.2, 9.727, 4.974], [1.953, 9.792, 2.813], [2.398, 0.884, 6.737], [7.423, 2.321, 5.267], [6.535, 13.318, 2.26], [12.663, 11.88, 6.199]]}}, "structure_relaxed_by_dft": {"cubic_cell_side_angstrom": 13.895, "positions_angstrom": {"As": [[4.771, 11.587, 12.912], [4.081, 12.63, 1.249], [3.43, 9.35, 9.31], [5.595, 12.19, 5.104], [1.392, 3.587, 0.159], [6.306, 1.962, 0.735]], "Ge": [[12.623, 3.767, 6.995], [3.583, 9.233, 5.302], [4.35, 7.379, 8.156], [8.751, 0.017, 5.945], [8.588, 7.485, 9.102], [0.935, 1.603, 4.56], [13.431, 5.362, 0.343], [7.235, 7.083, 12.492], [0.052, 9.243, 3.472], [0.968, 13.679, 0.847], [10.994, 6.442, 6.516], [13.123, 4.84, 3.751], [10.989, 11.391, 4.485], [6.606, 4.524, 8.541], [9.627, 9.502, 12.257], [11.224, 12.566, 11.299], [13.23, 1.682, 11.873]], "Se": [[13.301, 13.531, 10.585], [1.47, 3.721, 3.62], [13.891, 3.401, 8.943], [4.164, 9.327, 13.63], [7.803, 9.162, 10.624], [4.676, 5.528, 9.601], [10.312, 4.242, 7.156], [9.834, 13.405, 3.856], [10.775, 8.017, 8.339], [13.067, 1.324, 0.34], [1.402, 2.933, 11.731], [9.657, 7.331, 13.186], [7.413, 12.072, 6.709], [11.687, 10.183, 11.306], [3.09, 0.812, 0.533], [8.401, 5.289, 9.971], [13.379, 5.963, 6.289], [11.461, 4.546, 1.307]], "Te": [[2.337, 3.26, 7.849], [10.665, 13.163, 13.771], [6.274, 1.947, 8.311], [6.833, 7.926, 7.131], [4.443, 5.482, 2.323], [9.086, 13.038, 9.819], [13.621, 9.259, 6.088], [4.956, 13.095, 9.725], [2.632, 12.147, 11.558], [6.541, 8.868, 0.547], [7.123, 5.296, 6.094], [11.267, 3.104, 10.954], [3.761, 11.079, 7.269], [12.93, 6.724, 12.126], [3.349, 5.327, 13.608], [5.796, 9.893, 3.978], [8.108, 3.224, 2.135], [0.841, 11.337, 13.688], [12.337, 1.959, 5.2], [0.997, 8.445, 9.221], [7.704, 1.317, 12.45], [0.565, 13.256, 3.347], [0.666, 6.829, 2.37], [10.188, 7.295, 4.182], [12.024, 10.502, 2.259], [5.176, 1.566, 11.217], [1.685, 7.481, 11.77], [10.544, 0.445, 7.828], [9.778, 3.39, 13.312], [8.486, 11.458, 13.559], [7.038, 5.859, 1.589], [3.164, 6.716, 5.948], [9.153, 9.659, 5.097], [2.531, 9.944, 3.066], [2.364, 0.854, 6.584], [7.035, 1.997, 5.536], [6.379, 13.62, 2.128], [12.689, 11.851, 6.421]]}}, "run_times": ["a learned potential's quench at 0.5 K/ps in LAMMPS, 4 melts to a run, 4 runs (399 to 401 atoms): 6,162 to 6,342 s each on 4 vCPUs (AMD EPYC).", "a learned potential's quench of 6 small cells in LAMMPS (82 atoms): 217 s on 4 vCPUs (AMD EPYC).", "r²SCAN-D3 relaxation, 6 runs (79 to 82 atoms): 153 to 614 s each on 16 vCPUs (Intel Xeon).", "r²SCAN-D3 single point, 6 runs (79 to 82 atoms): 12 to 32 s each on 16 vCPUs (Intel Xeon).", "HSE06 single point, 6 runs (79 to 82 atoms): 40 to 104 s each on 16 vCPUs (AMD EPYC, Intel Xeon)."]}